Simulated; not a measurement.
{"subject": "Segregation of Cl to the Σ3 (111)[1-10] symmetric tilt boundary of Mo (bcc)", "series": ["Guests at the Σ3 (111)[1-10] symmetric tilt boundary of Mo (bcc), in which the guest changes", "Cl at the grain boundaries of Mo (bcc), in which the boundary changes", "Cl at the Σ3 (111)[1-10] symmetric tilt boundary of bcc metals, in which the host changes"], "method": "Plane-wave PAW r²SCAN, at a cutoff of 450 eV, with no spin–orbit coupling, zero-point energy or entropy. The periodic cell has 120 sites and one guest for every 0.69 nm² of the boundary, 8.9 Å from its images. Its size is fixed, and its second boundary, whose atoms are held, is 13.9 Å away. The learned potential PET-MAD proposed forms at the boundary from 66 starts. r²SCAN relaxed 10 of those forms, mostly the likeliest to be lowest. The perfect crystal, in a cell of 128 sites, was searched likewise. The starts had the guest both on sites and in holes, and an atom that it replaces goes to the perfect crystal. The boundary has more symmetry than the whole cell, so some of the forms that were relaxed may be near copies. Only the lowest of any that match is listed. A guest beside a vacancy wasn't tried, and a large one may lie lower there. Relaxations ran to 0.015 eV/Å, looser than the program's default, on 6 k-points with a Gaussian smearing of 0.25 eV. Each energy is a single point on 30 k-points, at a smearing of 0.15 eV, with a search for lower electronic states, extrapolated to no smearing. In those the program solves a few k-points and interpolates to the rest, which isn't its default, and the search's trials take a coarser mesh. The other cells' meshes are about as dense. The other methods are such single points on r²SCAN's lowest structures, scaled to their own volume of Mo: PBEsol (390 eV, lengths × 0.9932) and RPBE (390 eV, lengths × 1.008). Neighbours are an element's atoms up to 1.25 times as far as its nearest. A segregation energy is a form's energy less that of the guest's lowest form in the perfect crystal, so a negative one means that the boundary binds it. Whether the guest would dissolve or precipitate isn't tested.", "known_errors": "In our tests on 14 cases in metals, twice the area moved the lowest segregation energy by 0.04 eV on average (6% of the mean size, and at most 0.20 eV), and the change in the work of separation by 0.05 eV on average (5% of the mean size, and at most 0.39 eV). Harder searches on other potentials found a form over 0.05 eV lower, in the bulk or at the boundary, in none of 40 random cases, and on the faces in 1 of 40.", "lab_check": "This sort missed its lab check, of segregation energies in metals. Differences between guests' enthalpies in one metal were off by 0.43 eV, or 139% of their measured size. The median of three of our higher-energy boundaries stood for a polycrystal. Ours is the lowest site's energy at 0 K, while a measurement is made hot, and averages over many sites.", "clean_boundary": {"method": "r²SCAN", "crystal": "bcc", "sigma": 3, "disorientation_deg": 60.0, "energy_J_m2": 2.026, "excess_volume_A": 0.26, "work_of_separation_J_m2": 4.41, "roomiest_hole_radius_A": 2.1, "roomiest_hole_radius_in_the_bulk_A": 1.76, "repeat_in_coincidence_cells": 1, "found_by": "A search of 2,861 trials on interatomic potentials, ranked by the learned PET-MAD, varied the grains' slide, the boundary's number of atoms and its repeat, at the crystal's composition. r²SCAN relaxed the lowest candidates, and this is the lowest of those that ended soundly, or the simplest that ties with it. Another form lies within 3% of its energy."}, "in_the_perfect_crystal": [{"form": "in place of Mo", "r²SCAN": {"site_without_the_guest": {"neighbours": "14 Mo at a mean 2.91 Å", "Voronoi_volume_A3": 15.6}, "guest_off_that_site_A": 0.47, "guest_to_neighbours_A": {"Mo": [2.49, 2.49, 2.49, 2.49, 2.77, 3.04, 3.05, 3.05, 3.05]}, "guest_Voronoi_volume_A3": 15.7, "largest_move_of_the_host_A": 0.09, "guest_Bader_charge_e": -0.8}}], "at_the_boundary": [{"form": "in place of Mo, 1.2 Å from the plane (the tightest site)", "r²SCAN": {"site_without_the_guest": {"neighbours": "10 Mo at a mean 2.77 Å", "Voronoi_volume_A3": 15.4}, "guest_off_that_site_A": 0.57, "guest_to_neighbours_A": {"Mo": [2.35, 2.38, 2.4, 2.42, 2.56, 2.65]}, "guest_Voronoi_volume_A3": 14.7, "largest_move_of_the_host_A": 0.29, "guest_Bader_charge_e": -0.93, "segregation_energy_eV": -1.93}}, {"form": "interstitial, on the plane", "r²SCAN": {"nearest_site_of_the_clean_cell_A": 2.03, "guest_to_neighbours_A": {"Mo": [2.27, 2.27, 2.4, 2.41, 2.42, 2.44]}, "guest_Voronoi_volume_A3": 13.2, "largest_move_of_the_host_A": 0.24, "guest_Bader_charge_e": -0.96, "segregation_energy_eV": -1.82}}, {"form": "in place of Mo, 1.3 Å from the plane", "r²SCAN": {"site_without_the_guest": {"neighbours": "13 Mo at a mean 2.93 Å", "Voronoi_volume_A3": 17.0}, "guest_off_that_site_A": 0.64, "guest_to_neighbours_A": {"Mo": [2.44, 2.44, 2.44, 2.87, 2.96, 3.03]}, "guest_Voronoi_volume_A3": 17.2, "largest_move_of_the_host_A": 0.2, "guest_Bader_charge_e": -0.75, "segregation_energy_eV": -1.58}}], "lowest_form": {"segregation_energy_eV": {"r²SCAN": -1.93, "PBEsol": -1.72, "RPBE": -1.62}, "agreement": "The methods agree on the sign. In r²SCAN, PBEsol and RPBE the boundary binds the guest. They span 0.31 eV, or 16% of the largest."}, "cohesion": {"method": "The cell is parted at the weakest cut that was found for the clean boundary (others may be as weak) by 13 Å of vacuum, with a dipole correction, and relaxed. The change in the work of separation is the guest's energy on the faces less that in its lowest form at the boundary (Rice and Wang's measure), so a positive one strengthens it and a negative one embrittles it. This is ideal brittle parting, with no plasticity, and it matters only as far as the guest gathers there. r²SCAN relaxed 2 of the potential's forms on the faces.", "lab_check": "This sort passed its lab check, of the sign of a guest's effect on cohesion in metals. Most of those measurements are loose, and the size of the change is unchecked.", "with_the_guest_in_its_lowest_form_on_or_just_under_either_face": {"form": "added, 1.7 Å beyond the outermost plane of a face", "r²SCAN": {"guest_to_neighbours_A": {"Mo": [2.49, 2.74, 2.78]}, "largest_move_of_the_host_A": 0.11, "guest_Bader_charge_e": -0.68, "change_in_work_function_eV": 0.12, "segregation_energy_eV": -6.33}, "change_in_work_of_separation_eV_per_guest": {"r²SCAN": -4.4, "PBEsol": -3.91, "RPBE": -4.33}, "at_this_coverage": {"r²SCAN": {"J_m2": -1.02, "percent_of_the_clean_work": -23.2}}, "agreement": "The methods agree on the sign. In r²SCAN, PBEsol and RPBE it lowers the work of separation of the boundary. They span 0.49 eV, or 11% of the largest."}, "with_the_guest_left_where_that_cut_finds_it": {"form": "1.7 Å beyond the outermost plane of a face, with one Mo site left empty on the other face", "r²SCAN": {"site_without_the_guest": {"neighbours": "7 Mo at a mean 2.76 Å"}, "guest_to_neighbours_A": {"Mo": [2.49, 2.76, 2.78]}, "largest_move_of_the_host_A": 0.13, "guest_Bader_charge_e": -0.68, "change_in_work_function_eV": 0.12, "segregation_energy_eV": -5.9}, "change_in_work_of_separation_eV_per_guest": {"r²SCAN": -3.97, "PBEsol": -3.48, "RPBE": -3.97}, "at_this_coverage": {"r²SCAN": {"J_m2": -0.92, "percent_of_the_clean_work": -21.0}}, "agreement": "The methods agree on the sign. In r²SCAN, PBEsol and RPBE it lowers the work of this parting, which isn't the easiest. They span 0.49 eV, or 12% of the largest."}}, "structure": {"about": "The lowest form at the boundary, relaxed in r²SCAN, in Å, from the guest outwards. The boundary is normal to z.", "cell": [[8.912, 0.0, 0.0], [4.456, 7.718, 0.0], [0.0, 0.0, 27.811]], "atoms": "Cl 0.00 0.00 0.00; Mo 0.13 -0.86 2.18; Mo 0.08 1.97 1.33; Mo -2.22 0.67 -0.62; Mo 2.25 0.66 -0.61; Mo 0.02 -0.59 -2.49; Mo 0.02 2.09 -1.63; Mo 0.02 -3.10 -0.58; Mo -2.22 -2.06 1.30; Mo -2.21 -1.89 -1.57; Mo 2.25 -1.89 -1.58; Mo 2.39 -2.07 1.30; Mo -2.09 0.45 3.15; Mo 2.34 0.45 3.13; Mo -2.23 3.27 0.03; Mo 2.28 3.27 0.03; Mo -2.21 0.72 -3.40; Mo 2.24 0.71 -3.40; Mo 0.13 1.70 4.08; Mo -2.09 3.02 2.46; Mo -4.44 -0.58 0.03; Mo 2.34 3.03 2.46; Mo 0.13 -3.39 3.10; Mo 0.02 -3.13 -3.40; Mo -2.22 3.29 -2.53; Mo 2.26 3.29 -2.53; Mo 0.02 2.00 -4.32; Mo -2.06 -2.10 4.08; Mo -4.32 -0.83 2.46; Mo 4.53 1.84 1.25; Mo 0.13 -0.84 4.98; Mo -4.44 -0.57 -2.52; Mo 2.33 -2.10 4.08; Mo 4.47 2.02 -1.60; Mo -2.21 -1.85 -4.31; Mo 2.24 -1.85 -4.31; Mo 0.02 -0.56 -5.21; Mo -4.43 -3.16 -0.66; Mo -2.11 3.04 5.03; Mo -2.09 0.45 5.91; Mo 2.36 3.03 5.03; Mo -4.33 -3.38 3.22; Mo 2.35 0.45 5.91; Mo 4.58 1.74 4.10; Mo -4.44 -3.13 -3.40; Mo 4.47 2.00 -4.31; Mo -2.21 3.29 -5.24; Mo -2.21 0.72 -6.14; Mo 2.25 0.72 -6.14; Mo 2.25 3.29 -5.24; Mo -4.33 -0.82 5.04; Mo 0.13 -3.40 5.92; Mo -4.44 -0.57 -5.23; Mo 0.02 -3.14 -6.14; Mo 0.13 1.74 6.82; Mo 0.02 2.00 -7.06; Mo -2.09 -2.11 6.82; Mo 2.35 -2.11 6.82; Mo -2.21 -1.85 -7.06; Mo 2.24 -1.85 -7.06; Mo 0.13 -0.83 7.73; Mo 0.02 -0.56 -7.98; Mo -4.32 -3.40 5.91; Mo -4.44 -3.14 -6.14; Mo 4.59 1.74 6.82; Mo -2.10 3.03 7.74; Mo 4.47 2.01 -7.06; Mo 2.35 3.03 7.74; Mo -2.21 3.30 -7.97; Mo -4.33 -0.83 7.74; Mo 2.25 3.30 -7.97; Mo -2.10 0.45 8.65; Mo 2.36 0.45 8.65; Mo -4.44 -0.56 -7.97; Mo -2.21 0.72 -8.86; Mo 2.25 0.72 -8.86; Mo 0.13 -3.40 8.65; Mo 0.02 -3.14 -8.86; Mo 0.13 1.74 9.57; Mo 0.02 2.01 -9.79; Mo -2.10 -2.12 9.57; Mo 2.36 -2.12 9.57; Mo -2.21 -1.85 -9.80; Mo 2.25 -1.85 -9.80; Mo -4.33 -3.40 8.65; Mo -4.43 -3.14 -8.86; Mo 0.13 -0.83 10.48; Mo 0.02 -0.57 -10.74; Mo 4.59 1.74 9.57; Mo 4.47 2.01 -9.79; Mo -2.10 3.03 10.48; Mo 2.36 3.03 10.48; Mo -4.33 -0.83 10.48; Mo -2.21 3.29 -10.74; Mo 2.25 3.29 -10.74; Mo -2.10 0.46 11.37; Mo 2.36 0.46 11.37; Mo -4.43 -0.57 -10.74; Mo -2.21 0.72 -11.44; Mo 2.25 0.72 -11.44; Mo 0.02 -3.14 -11.44; Mo 0.13 -3.40 11.37; Mo 0.13 1.74 12.30; Mo -4.33 -3.40 11.37; Mo -2.10 -2.12 12.30; Mo -4.44 -3.14 -11.44; Mo 2.36 -2.12 12.30; Mo 0.07 1.88 -12.65; Mo -2.15 -1.98 -12.65; Mo 2.30 -1.98 -12.65; Mo 4.59 1.74 12.30; Mo 0.13 -0.82 13.25; Mo 4.53 1.88 -12.65; Mo -2.10 3.04 13.25; Mo 2.35 3.04 13.25; Mo -4.33 -0.82 13.25; Mo -2.10 0.46 -13.86; Mo 2.36 0.46 -13.86; Mo 0.13 -3.40 -13.86; Mo -4.33 -3.40 -13.86"}, "run_times": ["relaxations with the learned potential PET-MAD, which propose the guest's sites, 3 runs (120 to 128 atoms): 150 to 217 s each on 16 vCPUs (AMD EPYC).", "r²SCAN relaxation, 16 runs (120 to 129 atoms): 177 to 769 s each on 8 vCPUs (AMD EPYC).", "r²SCAN single point, with a search for lower electronic states, in the DFT code (128 atoms): 340 s on 16 vCPUs (AMD EPYC).", "r²SCAN single point, with a search for lower electronic states, in the DFT code, 5 runs (120 to 128 atoms): 35 to 69 s each on one H100.", "PBEsol stresses of the perfect crystal, for its lattice, in the DFT code (1 atoms): 5 s on 16 vCPUs (AMD EPYC).", "PBEsol single point, with a search for lower electronic states, in the DFT code, 7 runs (120 to 128 atoms): 22 to 34 s each on one H200.", "RPBE stresses of the perfect crystal, for its lattice, in the DFT code (1 atoms): 4 s on 16 vCPUs (AMD EPYC).", "RPBE single point, with a search for lower electronic states, in the DFT code, 2 runs (121 to 128 atoms): 24 to 31 s each on one H100.", "RPBE single point, with a search for lower electronic states, in the DFT code, 5 runs (120 to 128 atoms): 21 to 37 s each on one H200.", "r²SCAN single point, with a search for lower electronic states, in the DFT code, 6 runs (120 to 121 atoms): 41 to 62 s each on one H200.", "r²SCAN relaxation, in which at least one calculation stopped for want of memory, 4 runs: 527 to 1,482 s each on 8 vCPUs (AMD EPYC).", "r²SCAN relaxation, 4 runs (120 to 121 atoms): 17 to 20 s each on one H200."]}